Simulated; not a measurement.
{"formula": "MgMnGa4Se8", "space_group": "C2", "property": "altermagnetism and spin splitting", "method": {"name": "r²SCAN+rVV10", "program": "dft", "known_error": "Its classing of a given order agreed with a second analysis for all 137 antiferromagnets in our tests, so it is as sure as the calculated order and structure."}, "notes": ["These values belong to the calculated collinear order, which may well not be the real one, and another order would have others.", "In the calculated order, spins are opposed in half of the Mn–Mn pairs at 6.72 Å and in all at 8.04 Å. The real crystal's pattern can be another.", "The remaining notes are on the crystal's structure and ground state.", "Without a U, the gap in r²SCAN+rVV10 of a compound with moments on an open d shell can be several times too narrow.", "r²SCAN+rVV10 can choose the wrong magnetic order, or give one to a crystal that really has none."], "values": {"is_altermagnet": false, "largest_spin_moment_within_a_sphere_μB": 4.28}, "structure": {"cell": {"a": 8.037, "b": 10.772, "c": 8.038, "beta": 90}, "sites": [["Mg", "2a", 0, 0, 0], ["Mn", "2b", 0, 0.499, 0.5], ["Ga", "2a", 0, 0.4986, 0], ["Ga", "2b", 0, 1.0004, 0.5], ["Ga", "4c", 0.2504, 0.7496, 0.2517], ["Se", "4c", 0.0088, 0.1361, 0.2621], ["Se", "4c", 0.0072, 0.6333, 0.7592], ["Se", "4c", 0.2387, 0.3631, 0.0074], ["Se", "4c", 0.2401, 0.8657, 0.5088]], "relaxed_in": "r²SCAN+rVV10", "starting_structure": "a guess, made by putting other elements into another crystal's structure, and relaxing or resizing it with learned potentials"}, "ground_state": {"method": "r²SCAN+rVV10", "program": "dft", "energy_above_hull_meV_per_atom": 0, "magnetic_order": "antiferromagnetic"}, "notes_on_the_results": {"notes": ["It isn't an altermagnet, since a translation takes one spin's atoms to the other's, which makes the two spins' bands the same at every k-point. None of the orders that were searched is one."]}}